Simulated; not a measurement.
{"material": "Ia-3 Sc₂O₃(100) on Pnma Sr₃GeO(010)", "family": "junctions of semiconductors and insulators", "design": {"substrate": "Sr3GeO", "film": "Sc2O3", "fit": 1}, "method": "One abrupt interface between two stoichiometric slabs in vacuum, at 0 K, with the film strained to the substrate. Indices are on the axes of each space group's standard setting. Each crystal was relaxed beforehand in r²SCAN+rVV10 in VASP. The learned potential PET-MAD ranked its faces and endings, and with D3 chose the arrangement, and but for magnetic metals and some other magnets set the film's thinning and inner displacements and each slab's far face, which DFT holds as they are. r²SCAN+rVV10 in our DFT code (PAW, 480 eV, dipole correction) relaxed up to 6 Å on each side of the interface, and the same atoms of each slab alone, for up to three pairs of endings. The values are those of the pair with the highest work of separation less the cost of its two cuts, which is the potential's less what the bare slabs gain in DFT. That pair's bare substrate is then looked up in a table, made once beforehand, of the slabs that this library's calculations relaxed for the same cut of that face. The lowest in the same cell and on the same k-mesh is taken, unless one on another mesh, or in a smaller cell that tiles this one, is clearly lower. Any with more paired anions is passed over. The table's slab is run as it stands, in this cell and on this k-mesh, and here it's 0.24 J/m² lower than the search's own. So the work of separation, the substrate's bare levels and the dipole are that slab's. The bare film is the search's own, and may not be its lowest. The field that carries the joined cell's band edges to the interface is still fitted with the search's own slab. Band edges are those of the unstrained bulk crystals in HSE06, plus any spin–orbit shift, lined up by the atoms' potentials in each slab's middle, and followed to the interface along any field there. The spin–orbit shifts of Sr₃GeO are from r²SCAN in VASP.", "check_against_measurements": {"summary": "The valence offsets were compared with published measurements on 103 pairs, whatever face was measured, and the conduction offsets on 40, many of them derived from measured gaps. They were 0.91 and 0.93 eV off (root mean square). Half of the valence offsets were within 0.38 eV, but 19 missed by over 1 eV, and the worst by 3.9 eV. Sorted afterwards, those with a face that is said to be made neutral by a partly filled plane, or with a warning of a field, did no better than predicting no change, and those with a gap of over 6 eV were about 1.2 eV off. The work and the dipole are unchecked. About a fifth of the library was added after this comparison: most of its magnets, ordered alloys and semimetals, every crystal of over 24 atoms, and those with Pr, Nd or a noble gas.", "properties": {"valence offset": {"bar": "missed, with a mean error in a change of 0.92 eV, against a bar of 0.35 and 1.76 for predicting no change", "least_change_taken_as_resolved": "0.95 eV"}, "conduction offset": {"bar": "missed, with a mean error in a change of 0.70 eV, against a bar of 0.35 and 1.42 for predicting no change", "least_change_taken_as_resolved": "0.95 eV"}}}, "warnings": ["Only those faces of Sc₂O₃ that have small cells were tried, so it may have one of lower energy.", "Nothing tests how far the two crystals would react in time, or whether this interface could be grown. Other faces, endings or oxygen contents can give very different values."], "caution": "Some of these results are doubtful; see the notes after them.", "substrate": {"formula": "Sr3GeO", "space_group": "Pnma", "lattice_lengths_A": [7.117, 10.069, 7.128], "face": "(010)", "cells_in_the_ending": 1, "outer_planes_before_relaxing": "Sr₂O, Sr₂Ge₂ at 2.5 Å (the cut goes through a plane of Sr₄O₂, and leaves it partly filled, with Sr₂O)", "on_the_relaxed_bare_face": "each element's outermost atom lies at a depth of 0.0 Å for Sr, 0.1 Å for O and 2.4 Å for Ge", "hse06_gap_eV": 0.66, "r2scan_rvv10_gap_without_spin_orbit_coupling_eV": 0.51, "spin_orbit_coupling_included": true, "bare_ionisation_energy_eV": 1.84, "bare_electron_affinity_eV": 1.18}, "film": {"formula": "Sc2O3", "space_group": "Ia-3", "lattice_lengths_A": [9.841, 9.841, 9.841], "face": "(100)", "cells_in_the_ending": 1, "outer_planes_before_relaxing": "O₂, Sc₂ at 1.2 Å, Sc₂ at 1.5 Å, O₆ at 2.3 Å (the cut goes through a plane of O₈, and leaves it partly filled, with O₂)", "on_the_relaxed_bare_face": "each element's outermost atom lies at a depth of 0.0 Å for O and 1.1 Å for Sc", "note": "The lattice lengths are the unstrained crystal's, and the bare levels the strained film's.", "hse06_gap_eV": 5.69, "r2scan_rvv10_gap_without_spin_orbit_coupling_eV": 4.42, "spin_orbit_coupling_included": false, "bare_ionisation_energy_eV": 7.96, "bare_electron_affinity_eV": 2.27}, "fit": "1 cell of Sc₂O₃(100) on 2 of Sr₃GeO(010), with [001] along [10-1], in 101.5 Å² and 260 atoms; the film is strained by +2.4% and +2.3% in the plane and −2.1% along its normal", "values": {"valence_offset_eV": -4.74, "conduction_offset_eV": 0.29, "work_of_separation_J_per_m2": 1.56, "shortest_distance_across_A": 1.96, "interface_dipole_eV": 1.39, "alignment": "straddling (type I), with the lower conduction edge in Sr₃GeO and the higher valence edge in Sr₃GeO"}, "standard_errors": {}, "definitions": {"valence_offset_eV": "The film's valence edge less the substrate's.", "conduction_offset_eV": "The film's conduction edge less the substrate's.", "work_of_separation_J_per_m2": "The energy to part the interface into two relaxed slabs, with the film still strained.", "shortest_distance_across_A": "The shortest distance between an atom of the substrate and one of the film.", "interface_dipole_eV": "How far joining raises the film's levels against the substrate's, from where a common vacuum level puts them."}, "search": ["the learned potential PET-MAD, with D3's dispersion, relaxed 48 placings of 2 pairs of endings, and has a work of separation of 1.95 J/m² for this one, against its own bare slabs", "Sr₃GeO ends, before relaxing and in one cell of its face, in Sr₂O, Sr₂Ge₂ at 2.5 Å (the cut goes through a plane of Sr₄O₂, and leaves it partly filled, with Sr₂O)", "Sc₂O₃ ends, before relaxing and in one cell of its face, in O₂, Sc₂ at 1.2 Å, Sc₂ at 1.5 Å, O₆ at 2.3 Å (the cut goes through a plane of O₈, and leaves it partly filled, with O₂)"], "other_endings": ["with Sc₂O₃ ending in O, Sc₂ at 1.2 Å, Sc₂ at 1.5 Å, O₇ at 2.3 Å (the cut goes through a plane of O₈, and leaves it partly filled, with O), the search's own cells rank 0.10 J/m² behind in the same DFT, and that pair was taken no further"], "bonding": "shortest distance across 1.96 Å (Sc–O, the film's atom first); contacts within 1.17 times their covalent radii and 0.7 Å of both atoms' shortest: Sc–O 2.0 per nm² at 1.96–1.97 Å, O–Sr 8.9 per nm² at 2.34–2.99 Å, Sc–Ge 1.0 per nm² at 3.36 Å", "structure": {"cell_A": [[7.117, 7.128, 0.0], [-7.117, 7.128, 0.0], [0.0, 0.0, 60.48]], "symbols": "O Sr Sr Sr Sr Ge Ge Sr Sr O O Sr Sr Sr Sr Ge Ge Sr Sr O O Sr Sr Sr Sr Ge Ge Sr Sr O O Sr Sr Sr Sr Ge Ge Sr Sr O O Sr Sr Sr Sr Ge Ge Sr Sr O O Sr Sr Sr Sr Ge Ge Sr Sr O O Sr Sr Sr Sr Ge Ge Sr Sr O O Sr Sr Sr Sr Ge Ge Sr Sr O O Sr Sr Sr Sr Ge Ge Sr Sr O O Sr Sr Sr Sr Ge Ge Sr Sr O O O Sc Sc Sc Sc O O O O O O O O O O Sc Sc Sc Sc Sc Sc Sc Sc O O O O O O O O O O O O Sc Sc Sc Sc Sc Sc Sc Sc O O O O O O O O O O O O Sc Sc Sc Sc Sc Sc Sc Sc O O O O O O O O O O O O Sc Sc Sc Sc Sc Sc Sc Sc O O O O O O O O O O O O Sc Sc Sc Sc Sc Sc Sc Sc O O O O O O O O O O O O Sc Sc Sc Sc Sc Sc Sc Sc O O O O O O O O O O O O Sc Sc Sc Sc Sc Sc Sc Sc O O O O O O O O O O Sc Sc Sc Sc O O", "substrate_atoms": 100, "positions_from_the_learned_potential_A": [[3.64, 3.91, 7.43], [2.04, 5.38, 7.67], [-1.61, 12.13, 7.63], [-0.1, 7.74, 9.73], [-3.65, 9.92, 9.46], [3.86, 6.9, 9.75], [0.24, 3.67, 9.79], [-1.58, 12.24, 11.88], [2.01, 5.51, 11.87], [0.03, 0.05, 12.2], [-3.54, 10.64, 12.28], [1.61, 2.0, 12.57], [-1.99, 8.71, 12.56], [0.04, 6.72, 14.76], [3.6, 3.97, 14.76], [-3.68, 7.16, 14.76], [-0.12, 10.67, 14.76], [-1.95, 8.74, 16.98], [1.61, 1.95, 16.98], [3.56, 3.56, 17.28], [0.0, 0.0, 17.28], [1.95, 5.52, 17.57], [-1.61, 12.3, 17.57], [-0.04, 7.53, 19.79], [-3.6, 10.29, 19.79], [3.68, 7.1, 19.79], [0.12, 3.59, 19.79], [-1.61, 12.3, 22.02], [1.95, 5.52, 22.02], [0.0, 0.0, 22.31], [3.56, 3.56, 22.31], [1.61, 1.95, 22.61], [-1.95, 8.74, 22.61], [0.04, 6.72, 24.83], [3.6, 3.97, 24.83], [-3.68, 7.16, 24.83], [-0.12, 10.67, 24.83], [-1.97, 8.66, 27.07], [1.59, 2.0, 27.08], [-3.51, 10.66, 27.31], [0.01, 0.03, 27.33], [1.98, 5.52, 27.68], [-1.55, 12.26, 27.71], [0.03, 7.7, 30.03], [-3.5, 10.16, 29.89], [3.68, 7.15, 29.6], [0.36, 3.65, 30.0], [-1.43, 12.55, 32.49], [2.31, 5.66, 31.99], [-3.13, 10.95, 32.01], [-3.48, 3.91, 7.43], [-5.08, 5.38, 7.67], [-1.61, 5.0, 7.63], [-0.1, 0.61, 9.73], [3.47, 9.92, 9.46], [-3.26, 6.9, 9.75], [0.24, 10.8, 9.79], [-1.58, 5.11, 11.88], [-5.11, 5.51, 11.87], [0.03, 7.18, 12.2], [3.58, 10.64, 12.28], [1.61, 9.12, 12.57], [5.13, 8.71, 12.56], [0.04, 13.85, 14.76], [-3.51, 3.97, 14.76], [3.44, 7.16, 14.76], [-0.12, 3.54, 14.76], [5.17, 8.74, 16.98], [1.61, 9.08, 16.98], [3.56, 10.69, 17.28], [-0.0, 7.13, 17.28], [-5.17, 5.52, 17.57], [-1.61, 5.17, 17.57], [-0.04, 0.41, 19.79], [3.51, 10.29, 19.79], [-3.44, 7.1, 19.79], [0.12, 10.72, 19.79], [-1.61, 5.17, 22.02], [-5.17, 5.52, 22.02], [-0.0, 7.13, 22.31], [3.56, 10.69, 22.31], [1.61, 9.08, 22.61], [5.17, 8.74, 22.61], [0.04, 13.85, 24.83], [-3.51, 3.97, 24.83], [3.44, 7.16, 24.83], [-0.12, 3.54, 24.83], [5.11, 8.7, 26.99], [1.58, 9.08, 27.03], [-3.54, 3.59, 27.28], [0.02, 7.13, 27.32], [-5.11, 5.6, 27.76], [-1.52, 5.13, 27.78], [-0.3, 0.58, 29.86], [3.32, 10.19, 29.77], [-3.26, 7.04, 29.94], [0.18, 10.86, 30.02], [-1.66, 5.09, 32.03], [-4.89, 5.51, 32.41], [3.81, 10.43, 31.97], [-0.99, 5.72, 53.05], [2.36, 5.71, 53.04], [3.82, 5.47, 51.89], [-2.44, 5.95, 51.89], [0.69, 12.84, 51.51], [0.69, 5.72, 51.99], [-4.38, 5.32, 51.29], [0.75, 3.76, 50.98], [0.63, 7.66, 50.98], [5.75, 6.1, 51.29], [-2.78, 7.68, 50.97], [-2.96, 10.87, 50.97], [2.54, 5.78, 50.37], [-6.25, 7.29, 50.43], [-1.17, 5.64, 50.38], [0.5, 11.26, 50.43], [-1.05, 7.6, 49.81], [2.42, 3.82, 49.82], [6.1, 7.37, 49.62], [2.39, 11.18, 49.62], [-1.43, 11.23, 49.71], [-0.66, 3.89, 49.61], [-4.31, 7.33, 49.71], [2.03, 7.54, 49.61], [-4.72, 9.1, 48.8], [4.14, 7.47, 48.86], [-1.02, 9.45, 48.8], [-2.77, 3.95, 48.86], [-0.81, 12.93, 48.44], [-4.93, 5.62, 48.44], [0.51, 7.18, 48.35], [0.86, 4.24, 48.35], [2.21, 9.4, 48.52], [-2.98, 11.26, 48.27], [-2.76, 7.29, 48.27], [-0.83, 2.03, 48.52], [4.24, 9.28, 47.74], [-2.87, 9.28, 47.63], [0.97, 2.39, 47.31], [-3.1, 5.47, 47.31], [0.4, 9.03, 47.31], [4.47, 5.95, 47.31], [0.69, 5.71, 46.9], [0.69, 12.84, 46.94], [2.7, 5.58, 46.29], [0.82, 10.82, 46.29], [0.55, 0.61, 46.29], [-1.33, 5.85, 46.29], [-1.41, 9.18, 46.17], [-4.34, 9.37, 46.17], [4.34, 7.81, 46.17], [-2.97, 3.62, 46.17], [-4.59, 5.85, 45.79], [0.83, 7.56, 45.79], [-1.16, 12.7, 45.79], [0.54, 3.87, 45.79], [6.02, 7.49, 44.9], [2.47, 11.06, 44.9], [-1.1, 7.49, 44.9], [2.46, 3.93, 44.9], [-1.34, 4.18, 44.9], [-0.84, 10.81, 44.9], [2.71, 7.25, 44.9], [-4.9, 7.74, 44.9], [2.4, 9.14, 44.02], [-3.01, 7.43, 44.01], [-1.03, 2.29, 44.02], [-2.73, 11.12, 44.02], [-0.78, 5.8, 43.64], [2.15, 5.62, 43.64], [-6.53, 7.18, 43.64], [0.78, 11.37, 43.64], [2.23, 2.28, 43.51], [-3.0, 4.17, 43.51], [4.38, 7.25, 43.51], [-0.86, 9.14, 43.51], [-2.87, 9.28, 42.84], [4.24, 9.28, 42.84], [0.94, 9.53, 42.49], [3.99, 5.46, 42.49], [0.43, 1.89, 42.49], [-2.62, 5.97, 42.49], [0.69, 12.84, 42.14], [0.69, 5.71, 42.14], [-4.41, 5.58, 41.47], [0.82, 3.69, 41.47], [0.55, 7.74, 41.47], [5.78, 5.85, 41.47], [-1.41, 2.05, 41.35], [2.78, 9.37, 41.35], [-2.77, 7.81, 41.35], [-2.97, 10.74, 41.35], [2.53, 5.85, 40.97], [-6.29, 7.56, 40.97], [-1.16, 5.57, 40.97], [0.54, 11.0, 40.97], [-1.09, 7.49, 40.08], [2.47, 3.93, 40.08], [6.02, 7.49, 40.08], [2.46, 11.06, 40.08], [-1.34, 11.31, 40.08], [-0.84, 3.68, 40.08], [-4.4, 7.25, 40.08], [2.22, 7.74, 40.09], [-4.71, 9.14, 39.2], [4.1, 7.43, 39.2], [-1.03, 9.41, 39.2], [-2.73, 3.99, 39.2], [-0.78, 12.93, 38.82], [-4.97, 5.62, 38.82], [0.59, 7.18, 38.82], [0.78, 4.24, 38.82], [2.23, 9.41, 38.7], [4.11, 4.17, 38.69], [-2.74, 7.25, 38.69], [-0.86, 2.01, 38.69], [4.24, 9.27, 38.12], [-2.86, 9.27, 38.11], [0.92, 2.41, 37.75], [-3.16, 5.48, 37.71], [0.45, 9.02, 37.72], [4.52, 5.96, 37.7], [0.66, 5.73, 37.28], [0.71, 12.83, 37.36], [2.68, 5.65, 36.53], [0.85, 10.82, 36.68], [0.53, 0.62, 36.68], [-1.34, 5.84, 36.51], [-1.39, 9.17, 36.6], [-4.35, 9.34, 36.62], [4.43, 7.83, 36.53], [-3.05, 3.56, 36.61], [-4.61, 5.88, 36.21], [0.81, 7.59, 36.09], [-1.09, 12.73, 36.14], [0.53, 3.87, 36.15], [6.13, 7.48, 35.36], [2.51, 11.09, 35.23], [-1.24, 7.65, 35.34], [2.57, 3.82, 35.5], [-1.53, 4.01, 35.43], [-0.77, 10.8, 35.34], [2.82, 7.45, 35.35], [-4.84, 7.74, 35.32], [2.56, 9.18, 34.26], [-3.04, 7.67, 34.41], [-1.19, 2.26, 34.29], [-2.7, 11.0, 34.71], [-6.36, 7.24, 34.01], [0.8, 11.3, 33.94], [2.13, 2.51, 33.94], [-2.91, 4.72, 34.2], [4.02, 6.9, 33.82], [-0.88, 9.19, 33.94], [-2.94, 9.51, 33.33], [4.36, 8.75, 32.82], [0.88, 9.29, 32.99], [0.38, 1.87, 33.03], [6.12, 7.92, 32.09], [0.7, 7.43, 32.36]], "relaxed_positions_A": [[3.64, 3.91, 7.43], [2.04, 5.38, 7.67], [-1.61, 12.13, 7.63], [-0.1, 7.74, 9.73], [-3.65, 9.92, 9.46], [3.86, 6.9, 9.75], [0.24, 3.67, 9.79], [-1.58, 12.24, 11.88], [2.01, 5.51, 11.87], [0.03, 0.05, 12.2], [-3.54, 10.64, 12.28], [1.61, 2.0, 12.57], [-1.99, 8.71, 12.56], [0.04, 6.72, 14.76], [3.6, 3.97, 14.76], [-3.68, 7.16, 14.76], [-0.12, 10.67, 14.76], [-1.95, 8.74, 16.98], [1.61, 1.95, 16.98], [3.56, 3.56, 17.28], [0.0, 0.0, 17.28], [1.95, 5.52, 17.57], [-1.61, 12.3, 17.57], [-0.04, 7.53, 19.79], [-3.6, 10.29, 19.79], [3.68, 7.1, 19.79], [0.12, 3.59, 19.79], [-1.61, 12.3, 22.02], [1.95, 5.52, 22.02], [0.0, 0.0, 22.31], [3.56, 3.56, 22.31], [1.61, 1.95, 22.61], [-1.95, 8.74, 22.61], [0.04, 6.72, 24.83], [3.6, 3.97, 24.83], [-3.68, 7.16, 24.83], [-0.12, 10.67, 24.83], [-1.95, 8.71, 27.02], [1.63, 1.96, 27.03], [-3.53, 10.67, 27.31], [-0.01, 0.03, 27.32], [1.95, 5.51, 27.64], [-1.59, 12.28, 27.71], [-0.0, 7.68, 29.98], [-3.51, 10.16, 29.88], [3.66, 7.11, 29.67], [0.28, 3.77, 30.0], [-1.55, 12.6, 32.33], [2.15, 5.58, 31.92], [-3.22, 10.95, 32.02], [-3.48, 3.91, 7.43], [-5.08, 5.38, 7.67], [-1.61, 5.0, 7.63], [-0.1, 0.61, 9.73], [3.47, 9.92, 9.46], [-3.26, 6.9, 9.75], [0.24, 10.8, 9.79], [-1.58, 5.11, 11.88], [-5.11, 5.51, 11.87], [0.03, 7.18, 12.2], [3.58, 10.64, 12.28], [1.61, 9.12, 12.57], [5.13, 8.71, 12.56], [0.04, 13.85, 14.76], [-3.51, 3.97, 14.76], [3.44, 7.16, 14.76], [-0.12, 3.54, 14.76], [5.17, 8.74, 16.98], [1.61, 9.08, 16.98], [3.56, 10.69, 17.28], [0.0, 7.13, 17.28], [-5.17, 5.52, 17.57], [-1.61, 5.17, 17.57], [-0.04, 0.41, 19.79], [3.51, 10.29, 19.79], [-3.44, 7.1, 19.79], [0.12, 10.72, 19.79], [-1.61, 5.17, 22.02], [-5.17, 5.52, 22.02], [0.0, 7.13, 22.31], [3.56, 10.69, 22.31], [1.61, 9.08, 22.61], [5.17, 8.74, 22.61], [0.04, 13.85, 24.83], [-3.51, 3.97, 24.83], [3.44, 7.16, 24.83], [-0.12, 3.54, 24.83], [5.14, 8.73, 26.95], [1.61, 9.06, 27.01], [-3.56, 3.58, 27.27], [-0.01, 7.14, 27.34], [-5.17, 5.55, 27.71], [-1.59, 5.18, 27.73], [-0.21, 0.62, 29.81], [3.39, 10.18, 29.76], [-3.39, 7.02, 29.9], [0.2, 10.85, 30.04], [-1.73, 5.21, 32.06], [-5.01, 5.44, 32.25], [3.74, 10.48, 31.99], [-0.96, 5.72, 53.05], [2.39, 5.7, 53.05], [3.84, 5.47, 51.89], [-2.42, 5.95, 51.89], [0.71, 12.84, 51.51], [0.71, 5.71, 51.99], [-4.36, 5.32, 51.29], [0.77, 3.76, 50.98], [0.65, 7.65, 50.98], [5.77, 6.1, 51.29], [-2.76, 7.68, 50.97], [-2.93, 10.86, 50.98], [2.57, 5.78, 50.37], [-6.22, 7.29, 50.43], [-1.15, 5.63, 50.38], [0.53, 11.25, 50.43], [-1.02, 7.6, 49.82], [2.45, 3.82, 49.82], [6.12, 7.37, 49.62], [2.41, 11.18, 49.62], [-1.41, 11.22, 49.71], [-0.63, 3.88, 49.61], [-4.28, 7.32, 49.71], [2.06, 7.53, 49.61], [-4.7, 9.1, 48.8], [4.16, 7.47, 48.86], [-1.0, 9.44, 48.8], [-2.74, 3.95, 48.86], [-0.78, 12.92, 48.44], [-4.91, 5.62, 48.44], [0.54, 7.18, 48.35], [0.88, 4.24, 48.35], [2.23, 9.39, 48.52], [-2.96, 11.26, 48.27], [-2.73, 7.29, 48.27], [-0.81, 2.02, 48.52], [4.27, 9.27, 47.74], [-2.85, 9.27, 47.63], [0.99, 2.39, 47.31], [-3.08, 5.47, 47.31], [0.43, 9.03, 47.31], [4.49, 5.95, 47.31], [0.71, 5.71, 46.9], [0.71, 12.84, 46.94], [2.73, 5.57, 46.29], [0.84, 10.81, 46.29], [0.58, 0.6, 46.29], [-1.31, 5.84, 46.29], [-1.38, 9.18, 46.17], [-4.31, 9.37, 46.17], [4.37, 7.8, 46.17], [-2.95, 3.61, 46.17], [-4.57, 5.85, 45.79], [0.85, 7.55, 45.79], [-1.13, 12.7, 45.79], [0.57, 3.86, 45.79], [6.05, 7.49, 44.9], [2.49, 11.06, 44.9], [-1.07, 7.49, 44.9], [2.49, 3.93, 44.9], [-1.32, 4.18, 44.9], [-0.82, 10.81, 44.9], [2.74, 7.24, 44.9], [-4.88, 7.74, 44.91], [2.43, 9.13, 44.02], [-2.99, 7.43, 44.02], [-1.01, 2.28, 44.02], [-2.71, 11.12, 44.02], [-0.75, 5.8, 43.64], [2.17, 5.61, 43.64], [-6.51, 7.18, 43.64], [0.81, 11.37, 43.64], [2.25, 2.28, 43.52], [-2.98, 4.17, 43.51], [4.4, 7.25, 43.51], [-0.83, 9.13, 43.51], [-2.85, 9.27, 42.84], [4.27, 9.27, 42.85], [0.96, 9.53, 42.49], [4.01, 5.45, 42.49], [0.46, 1.89, 42.49], [-2.6, 5.96, 42.49], [0.71, 12.84, 42.14], [0.71, 5.71, 42.14], [-4.39, 5.57, 41.48], [0.84, 3.68, 41.48], [0.58, 7.73, 41.48], [5.81, 5.84, 41.47], [-1.38, 2.05, 41.35], [2.8, 9.37, 41.35], [-2.75, 7.8, 41.35], [-2.95, 10.74, 41.35], [2.55, 5.85, 40.97], [-6.27, 7.55, 40.97], [-1.13, 5.57, 40.97], [0.57, 10.99, 40.97], [-1.07, 7.49, 40.09], [2.49, 3.93, 40.08], [6.04, 7.49, 40.09], [2.49, 11.06, 40.08], [-1.32, 11.3, 40.08], [-0.82, 3.68, 40.09], [-4.38, 7.24, 40.08], [2.24, 7.74, 40.09], [-4.69, 9.13, 39.2], [4.13, 7.43, 39.2], [-1.01, 9.41, 39.2], [-2.71, 3.99, 39.2], [-0.75, 12.93, 38.82], [-4.94, 5.61, 38.82], [0.61, 7.18, 38.82], [0.81, 4.24, 38.82], [2.25, 9.41, 38.7], [4.14, 4.17, 38.69], [-2.72, 7.25, 38.69], [-0.83, 2.01, 38.69], [4.26, 9.27, 38.09], [-2.84, 9.27, 38.07], [0.94, 2.39, 37.7], [-3.14, 5.48, 37.66], [0.47, 9.01, 37.67], [4.56, 5.95, 37.66], [0.69, 5.73, 37.26], [0.73, 12.84, 37.31], [2.72, 5.64, 36.53], [0.88, 10.81, 36.67], [0.54, 0.62, 36.65], [-1.31, 5.85, 36.52], [-1.37, 9.16, 36.59], [-4.33, 9.34, 36.62], [4.45, 7.84, 36.56], [-3.02, 3.56, 36.6], [-4.58, 5.87, 36.2], [0.86, 7.59, 36.11], [-1.08, 12.71, 36.16], [0.55, 3.86, 36.18], [6.09, 7.44, 35.24], [2.56, 11.08, 35.16], [-1.2, 7.65, 35.28], [2.57, 3.81, 35.45], [-1.48, 4.02, 35.4], [-0.73, 10.8, 35.29], [2.88, 7.45, 35.34], [-4.86, 7.74, 35.26], [2.59, 9.13, 34.23], [-3.01, 7.68, 34.44], [-1.16, 2.27, 34.27], [-2.69, 10.99, 34.71], [-6.4, 7.23, 33.98], [0.84, 11.27, 33.94], [2.15, 2.45, 33.97], [-2.88, 4.72, 34.22], [4.3, 6.98, 33.97], [-0.86, 9.2, 33.93], [-2.93, 9.51, 33.33], [4.4, 8.81, 32.82], [0.89, 9.27, 32.93], [0.4, 1.89, 32.98], [6.13, 8.0, 32.01], [0.61, 7.39, 32.38]], "largest_force_eV_per_A": 0.06}, "notes_on_the_results": {"warnings": ["Sr₃GeO's bare levels, and so the dipole, are those of its partly filled plane, and may be far from a real surface's. So may the line-up, where the crystals hardly bond.", "Sc₂O₃'s bare levels, and so the dipole, are those of its partly filled plane, and may be far from a real surface's. So may the line-up, where the crystals hardly bond.", "The joined cell has rearranged, moving an atom of O in Sc₂O₃ by 3.0 Å, and another search could end elsewhere.", "The crystals have begun to react or mix, and the values include that. These atoms have lost at least half of their shortest bonds to their own crystal, and are bonded to the other: 1 O of Sc₂O₃ (from Sc to Sr).", "Alone, the slab of Sr₃GeO has rearranged, moving an atom of O by 4.6 Å. Its bare levels are that slab's, and the work is measured against it.", "The method joins the film to the table's slab again only where under 0.5 J/m² of work is left, so this joined cell is the search's own, and may not be the lowest. A lower one would have a higher work, and could have another line-up and dipole.", "The comparison with measurements had each search's own bare slabs and joined cell, so it doesn't test a work that is found this way."]}, "run_times": ["structure search with the learned potential PET-MAD and D3 (260 atoms): 1,356 s on 16 vCPUs (AMD EPYC).", "r²SCAN+rVV10 potentials and edges of a bulk crystal in our DFT code, 2 runs (20 to 40 atoms): 9 to 10 s each on 16 vCPUs (AMD EPYC, Intel Xeon).", "HSE06 band edges of a bulk crystal in our DFT code, 2 runs (20 to 40 atoms): 9 to 41 s each on 60 vCPUs (AMD EPYC).", "r²SCAN+rVV10 relaxation of a slab in our DFT code, 5 runs (100 to 260 atoms): 160 to 3,128 s each on 16 vCPUs (Intel Xeon).", "r²SCAN+rVV10 single point of a slab in our DFT code, 5 runs (100 to 260 atoms): 74 to 590 s each on 16 vCPUs (Intel Xeon).", "r²SCAN+rVV10 single point of the table's slab in our DFT code (100 atoms): 198 s on 16 vCPUs (Intel Xeon).", "HSE06 band edges of Sr₃GeO, at listed points and over the zone, in our DFT code (20 atoms): 22 s on 16 vCPUs (AMD EPYC).", "HSE06 band edges of Sc₂O₃, at listed points and over the zone, in our DFT code (40 atoms): 25 s on 16 vCPUs (AMD EPYC)."]}